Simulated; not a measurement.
{"material": "Fm-3m TiC(100) on R-3c In₅Cl₉(01-12)", "family": "metals on semiconductors and insulators", "design": {"substrate": "In5Cl9", "film": "TiC", "fit": 1}, "method": "One abrupt interface between two stoichiometric slabs in vacuum, at 0 K, with the film strained to the substrate. Indices are on the axes of each space group's standard setting. Each crystal was relaxed beforehand in r²SCAN+rVV10 in VASP. The learned potential PET-MAD ranked its faces and endings, and with D3 chose the arrangement, and but for magnetic metals and some other magnets set the film's thinning and inner displacements and each slab's far face, which DFT holds as they are. r²SCAN+rVV10 in our DFT code (PAW, 480 eV, dipole correction) relaxed up to 6 Å on each side of the interface, and the same atoms of each slab alone, for up to three pairs of endings. The values are those of the pair with the highest work of separation less the cost of its two cuts, which is the potential's less what the bare slabs gain in DFT. Band edges are those of the unstrained bulk crystals in HSE06, plus any spin–orbit shift from r²SCAN in VASP, lined up by the atoms' potentials in each slab's middle, and followed to the interface along any field there.", "check_against_measurements": {"summary": "The barriers were compared with published measurements on 249 pairs, whatever face was measured and with a pair's two barriers related by its measured gap, and were 0.45 eV off for electrons and 0.53 for holes (root mean square), with the largest misses on wide gaps. Their differences between two substrates under one metal beat predicting none, though for electrons only narrowly without the gaps of over 5 eV, but those between two metals on one substrate didn't: they were 0.44 eV off against 0.38, though 70% of those measured at 0.2 eV or more had the right sign. The works were compared with those of 62 pairs, mostly from liquid drops on ceramics or glass and then raised by 28% (the median by which the solid metals' calculated surface energies exceed their liquids' measured surface tensions), and were 0.76 J/m² too high on average, most of all on nitrides, SiC and diamond, and their differences were worse than predicting none (1.04 against 0.54 J/m²). The dipole is unchecked. Where two metals' barriers were calculated to differ by 0.65 eV or more, the measured difference was typically a third of that, so a ranking of metals is the calculation's, and may not hold in real contacts. The 25 electron barriers that were calculated at 0.6 eV or less, with 1.5 eV or more for holes, were 0.5 eV too low on average. About a fifth of the library was added after this comparison: most of its magnets, ordered alloys and semimetals, every crystal of over 24 atoms, and those with Pr, Nd or a noble gas. Eleven electron barriers with those metals, seven of them Cr's, were then 0.77 eV off, or 0.43 without Cr on BN, which was 2.2 eV too low. Three more were stopped unfinished.", "properties": {"electron barrier": {"bar": "missed, with an error in a change of substrate of 0.63 eV, against a bar of 0.40 and 1.31 for predicting no change", "least_change_taken_as_resolved": "0.65 eV"}, "hole barrier": {"bar": "missed, with an error in a change of substrate of 0.80 eV, against a bar of 0.40 and 1.71 for predicting no change", "least_change_taken_as_resolved": "0.8 eV"}}, "failed": {"a barrier's change between two metals on one substrate": "an error of 0.44 eV, against a bar of 0.40 and 0.38 for predicting no change", "work of separation": "an error in a change of 1.04 J/m², against a bar of 0.45 and 0.54 for predicting no change"}}, "warnings": ["Only those faces of In₅Cl₉ that have small cells were tried, so it may have one of lower energy.", "Nothing tests how far the two crystals would react in time, or whether this interface could be grown. Other faces, endings or oxygen contents can give very different values."], "caution": "Some of these results are doubtful; see the notes after them.", "substrate": {"formula": "In5Cl9", "space_group": "R-3c", "lattice_lengths_A": [12.215, 12.215, 17.366], "face": "(01-12)", "cells_in_the_ending": 1, "outer_planes_before_relaxing": "Cl₂, In₂Cl₂ at 1.2 Å, In₂ at 2.1 Å, Cl₄ at 2.4 Å (the cut goes through a plane of Cl₄, and leaves it partly filled, with Cl₂)", "on_the_relaxed_bare_face": "each element's outermost atom lies at a depth of 0.0 Å for Cl and 1.5 Å for In", "hse06_gap_eV": 3.68, "r2scan_rvv10_gap_without_spin_orbit_coupling_eV": 3.09, "spin_orbit_coupling_included": true, "bare_ionisation_energy_eV": 7.71, "bare_electron_affinity_eV": 4.03}, "film": {"formula": "TiC", "space_group": "Fm-3m", "lattice_lengths_A": [4.326, 4.326, 4.326], "face": "(100)", "cells_in_the_ending": 1, "outer_planes_before_relaxing": "TiC, TiC at 2.2 Å", "on_the_relaxed_bare_face": "each element's outermost atom lies at a depth of 0.0 Å for C and 0.1 Å for Ti", "note": "The lattice lengths are the unstrained crystal's, and the bare levels the strained film's.", "bare_work_function_eV": 4.57}, "fit": "12 cells of TiC(100) on 1 of In₅Cl₉(01-12), with [011] along [01-1-1], in 111.4 Å² and 228 atoms; the film is strained by −0.2% and −0.6% in the plane and +0.4% along its normal", "values": {"electron_barrier_eV": 0.86, "hole_barrier_eV": 2.82, "work_of_separation_J_per_m2": 0.33, "shortest_distance_across_A": 2.63, "interface_dipole_eV": -0.32}, "standard_errors": {}, "definitions": {"electron_barrier_eV": "The substrate's conduction edge less the Fermi level.", "hole_barrier_eV": "The Fermi level less the substrate's valence edge.", "work_of_separation_J_per_m2": "The energy to part the interface into two relaxed slabs, with the film still strained.", "shortest_distance_across_A": "The shortest distance between an atom of the substrate and one of the film.", "interface_dipole_eV": "How far joining raises the film's levels against the substrate's, from where a common vacuum level puts them."}, "search": ["the learned potential PET-MAD, with D3's dispersion, relaxed 32 placings, and has a work of separation of 0.37 J/m² for this one", "In₅Cl₉ ends, before relaxing and in one cell of its face, in Cl₂, In₂Cl₂ at 1.2 Å, In₂ at 2.1 Å, Cl₄ at 2.4 Å (the cut goes through a plane of Cl₄, and leaves it partly filled, with Cl₂)", "TiC ends, before relaxing and in one cell of its face, in TiC, TiC at 2.2 Å"], "other_endings": [], "bonding": "shortest distance across 2.63 Å (Ti–Cl, the film's atom first); contacts within 1.17 times their covalent radii and 0.7 Å of both atoms' shortest: Ti–Cl 3.6 per nm² at 2.63–2.93 Å, Ti–In 1.8 per nm² at 3.09–3.10 Å", "structure": {"cell_A": [[9.124, 0.0, 0.0], [0.0, 12.215, 0.0], [0.0, 0.0, 48.0]], "symbols": "Cl Cl In In Cl Cl In In Cl Cl Cl Cl In In Cl Cl Cl Cl Cl Cl In In Cl Cl In In Cl Cl Cl Cl In In Cl Cl In In Cl Cl Cl Cl In In Cl Cl Cl Cl Cl Cl In In Cl Cl In In Cl Cl Cl Cl In In Cl Cl In In Cl Cl Cl Cl In In Cl Cl Cl Cl Cl Cl In In Cl Cl In In Cl Cl Ti C Ti C Ti C Ti C Ti C Ti C Ti C Ti C Ti C Ti C Ti C Ti C Ti C Ti C Ti C Ti C Ti C Ti C Ti C Ti C Ti C Ti C Ti C Ti C Ti C Ti C Ti C Ti C Ti C Ti C Ti C Ti C Ti C Ti C Ti C Ti C Ti C Ti C Ti C Ti C Ti C Ti C Ti C Ti C Ti C Ti C Ti C Ti C Ti C Ti C Ti C Ti C Ti C Ti C Ti C Ti C Ti C Ti C Ti C Ti C Ti C Ti C Ti C Ti C Ti C Ti C Ti C Ti C Ti C Ti C Ti C Ti C", "substrate_atoms": 84, "positions_from_the_learned_potential_A": [[4.96, 10.94, 7.31], [0.4, 7.38, 7.32], [2.07, 10.05, 8.73], [6.63, 8.28, 8.73], [6.47, 2.19, 8.49], [1.91, 3.92, 8.49], [1.13, 6.08, 9.22], [5.69, 0.03, 9.22], [7.83, 5.19, 9.65], [3.27, 0.92, 9.65], [7.87, 11.15, 9.55], [3.31, 7.18, 9.56], [9.11, 2.19, 10.67], [4.56, 3.92, 10.67], [0.09, 8.07, 10.78], [4.65, 10.26, 10.77], [5.98, 7.27, 11.85], [1.42, 11.05, 11.84], [5.92, 0.97, 11.75], [1.36, 5.14, 11.75], [3.53, 0.01, 12.13], [8.09, 6.1, 12.13], [7.34, 3.93, 12.94], [2.78, 2.18, 12.94], [2.82, 8.15, 13.02], [7.38, 10.17, 13.02], [4.02, 5.09, 14.06], [8.59, 1.02, 14.06], [8.89, 7.13, 14.21], [4.33, 11.19, 14.21], [0.96, 4.06, 15.24], [5.53, 2.04, 15.24], [5.57, 8.29, 15.33], [1.01, 10.04, 15.33], [0.27, 0.0, 16.12], [4.83, 6.11, 16.12], [6.96, 11.24, 16.42], [2.4, 7.08, 16.42], [6.94, 4.95, 16.46], [2.38, 1.16, 16.46], [8.26, 8.13, 17.49], [3.7, 10.2, 17.49], [8.26, 1.95, 17.49], [3.7, 4.16, 17.49], [5.02, 1.16, 18.52], [0.46, 4.95, 18.52], [5.01, 7.08, 18.56], [0.44, 11.24, 18.56], [2.57, 6.11, 18.86], [7.14, 0.0, 18.86], [6.39, 10.04, 19.65], [1.83, 8.29, 19.65], [1.88, 2.04, 19.74], [6.44, 4.06, 19.74], [3.08, 11.19, 20.77], [7.64, 7.13, 20.77], [7.94, 1.02, 20.92], [3.38, 5.09, 20.92], [0.05, 10.08, 21.92], [4.55, 8.15, 21.87], [4.44, 2.13, 22.12], [9.12, 3.96, 22.11], [8.38, 6.16, 22.9], [3.89, 12.13, 22.89], [5.99, 4.92, 23.4], [1.28, 0.83, 23.51], [6.13, 11.28, 23.31], [1.39, 7.28, 23.14], [7.38, 2.08, 24.15], [2.64, 4.1, 24.1], [7.07, 8.0, 24.08], [2.89, 10.19, 24.08], [3.86, 6.76, 25.47], [8.99, 10.49, 25.79], [3.97, 1.07, 25.45], [8.69, 5.26, 25.36], [1.79, 12.0, 25.83], [6.19, 6.08, 25.74], [5.95, 4.12, 27.13], [0.6, 1.51, 27.05], [1.16, 7.9, 26.97], [6.16, 11.29, 27.04], [6.72, 7.83, 27.34], [3.14, 10.45, 27.28], [7.9, 12.06, 40.58], [6.38, 1.38, 40.69], [6.38, 1.38, 38.49], [7.9, 12.06, 38.51], [7.9, 12.07, 36.34], [6.38, 1.38, 36.35], [6.38, 1.38, 34.18], [7.9, 12.07, 34.18], [7.91, 12.08, 32.03], [6.38, 1.38, 32.02], [6.38, 1.38, 29.95], [7.9, 12.06, 29.83], [7.9, 9.01, 40.58], [6.38, 10.54, 40.69], [6.38, 10.54, 38.49], [7.9, 9.01, 38.51], [7.9, 9.01, 36.34], [6.38, 10.54, 36.35], [6.38, 10.54, 34.19], [7.9, 9.01, 34.18], [7.9, 9.0, 32.04], [6.38, 10.54, 32.03], [6.39, 10.54, 29.99], [7.91, 9.03, 29.88], [7.9, 5.96, 40.58], [6.38, 7.48, 40.69], [6.38, 7.49, 38.49], [7.9, 5.96, 38.51], [7.9, 5.96, 36.34], [6.38, 7.48, 36.35], [6.38, 7.48, 34.18], [7.9, 5.96, 34.18], [7.88, 5.95, 32.02], [6.38, 7.48, 32.01], [6.38, 7.49, 29.85], [7.91, 5.95, 29.85], [7.9, 2.9, 40.58], [6.38, 4.43, 40.69], [6.38, 4.43, 38.49], [7.9, 2.9, 38.51], [7.9, 2.91, 36.34], [6.38, 4.43, 36.35], [6.38, 4.43, 34.18], [7.9, 2.9, 34.17], [7.9, 2.91, 32.02], [6.38, 4.43, 31.99], [6.38, 4.43, 29.84], [7.9, 2.9, 29.83], [1.82, 12.06, 40.58], [0.3, 1.38, 40.69], [0.3, 1.38, 38.49], [1.82, 12.06, 38.51], [1.82, 12.07, 36.34], [0.3, 1.38, 36.35], [0.3, 1.38, 34.18], [1.82, 12.07, 34.18], [1.82, 12.07, 32.02], [0.3, 1.38, 31.99], [0.3, 1.37, 29.85], [1.82, 12.07, 29.86], [1.82, 9.01, 40.58], [0.3, 10.54, 40.69], [0.3, 10.54, 38.49], [1.82, 9.01, 38.51], [1.82, 9.01, 36.34], [0.3, 10.54, 36.35], [0.3, 10.54, 34.19], [1.82, 9.01, 34.18], [1.83, 9.02, 32.04], [0.3, 10.54, 32.02], [0.29, 10.53, 29.96], [1.81, 9.0, 29.85], [1.82, 5.96, 40.58], [0.3, 7.48, 40.69], [0.3, 7.49, 38.49], [1.82, 5.96, 38.51], [1.82, 5.96, 36.34], [0.3, 7.48, 36.35], [0.3, 7.48, 34.19], [1.82, 5.96, 34.18], [1.82, 5.96, 32.04], [0.3, 7.48, 32.03], [0.3, 7.48, 29.97], [1.82, 5.95, 29.84], [1.82, 2.9, 40.58], [0.3, 4.43, 40.69], [0.3, 4.43, 38.49], [1.82, 2.9, 38.51], [1.82, 2.91, 36.34], [0.3, 4.43, 36.35], [0.3, 4.43, 34.18], [1.82, 2.9, 34.18], [1.81, 2.9, 32.03], [0.3, 4.43, 32.02], [0.3, 4.43, 29.95], [1.83, 2.92, 29.85], [4.86, 12.06, 40.58], [3.34, 1.38, 40.69], [3.34, 1.38, 38.49], [4.86, 12.06, 38.51], [4.86, 12.07, 36.34], [3.34, 1.38, 36.35], [3.34, 1.38, 34.18], [4.86, 12.06, 34.18], [4.85, 12.06, 32.04], [3.34, 1.38, 32.02], [3.34, 1.38, 29.95], [4.86, 12.07, 29.83], [4.86, 9.01, 40.58], [3.34, 10.54, 40.69], [3.34, 10.54, 38.49], [4.86, 9.01, 38.51], [4.86, 9.01, 36.34], [3.34, 10.54, 36.35], [3.34, 10.54, 34.18], [4.86, 9.01, 34.18], [4.86, 9.01, 32.03], [3.34, 10.54, 32.01], [3.33, 10.54, 29.86], [4.86, 9.02, 29.85], [4.86, 5.96, 40.58], [3.34, 7.48, 40.69], [3.34, 7.49, 38.49], [4.86, 5.96, 38.51], [4.86, 5.96, 36.34], [3.34, 7.48, 36.35], [3.34, 7.49, 34.18], [4.86, 5.96, 34.18], [4.88, 5.96, 32.02], [3.34, 7.48, 32.02], [3.34, 7.48, 29.96], [4.85, 5.97, 29.84], [4.86, 2.9, 40.58], [3.34, 4.43, 40.69], [3.34, 4.43, 38.49], [4.86, 2.9, 38.51], [4.86, 2.91, 36.34], [3.34, 4.43, 36.35], [3.34, 4.43, 34.18], [4.86, 2.9, 34.18], [4.87, 2.92, 32.03], [3.34, 4.43, 32.02], [3.34, 4.43, 29.94], [4.85, 2.89, 29.86]], "relaxed_positions_A": [[4.96, 10.94, 7.31], [0.4, 7.38, 7.32], [2.07, 10.05, 8.73], [6.63, 8.28, 8.73], [6.47, 2.19, 8.49], [1.91, 3.92, 8.49], [1.13, 6.08, 9.22], [5.69, 0.03, 9.22], [7.83, 5.19, 9.65], [3.27, 0.92, 9.65], [7.87, 11.15, 9.55], [3.31, 7.18, 9.56], [9.11, 2.19, 10.67], [4.56, 3.92, 10.67], [0.09, 8.07, 10.78], [4.65, 10.26, 10.77], [5.98, 7.27, 11.85], [1.42, 11.05, 11.84], [5.92, 0.97, 11.75], [1.36, 5.14, 11.75], [3.53, 0.01, 12.13], [8.09, 6.1, 12.13], [7.34, 3.93, 12.94], [2.78, 2.18, 12.94], [2.82, 8.15, 13.02], [7.38, 10.17, 13.02], [4.02, 5.09, 14.06], [8.59, 1.02, 14.06], [8.89, 7.13, 14.21], [4.33, 11.19, 14.21], [0.96, 4.06, 15.24], [5.53, 2.04, 15.24], [5.57, 8.29, 15.33], [1.01, 10.04, 15.33], [0.27, 0.0, 16.12], [4.83, 6.11, 16.12], [6.96, 11.24, 16.42], [2.4, 7.08, 16.42], [6.94, 4.95, 16.46], [2.38, 1.16, 16.46], [8.26, 8.13, 17.49], [3.7, 10.2, 17.49], [8.26, 1.95, 17.49], [3.7, 4.16, 17.49], [5.02, 1.16, 18.52], [0.46, 4.95, 18.52], [5.01, 7.08, 18.56], [0.44, 11.24, 18.56], [2.57, 6.11, 18.86], [7.14, 0.0, 18.86], [6.39, 10.04, 19.65], [1.83, 8.29, 19.65], [1.88, 2.04, 19.74], [6.44, 4.06, 19.74], [3.08, 11.19, 20.77], [7.64, 7.13, 20.77], [7.94, 1.02, 20.92], [3.38, 5.09, 20.92], [0.35, 9.98, 22.06], [4.83, 8.37, 21.88], [4.39, 2.16, 22.05], [9.11, 3.94, 22.08], [8.34, 6.13, 22.91], [3.86, 12.18, 22.9], [5.97, 4.93, 23.34], [1.26, 0.78, 23.43], [6.1, 11.28, 23.23], [1.4, 7.22, 23.07], [7.46, 2.11, 23.96], [2.69, 4.42, 23.91], [7.03, 8.01, 24.0], [2.85, 10.15, 23.98], [3.81, 6.76, 25.47], [8.97, 10.44, 25.74], [3.94, 1.03, 25.42], [8.68, 5.28, 25.33], [1.72, 12.02, 25.8], [6.16, 6.07, 25.73], [5.89, 4.03, 26.98], [0.5, 1.57, 26.91], [1.21, 8.06, 27.01], [5.95, 11.34, 26.98], [6.73, 7.86, 27.25], [3.13, 10.42, 27.17], [7.91, 12.05, 40.55], [6.39, 1.36, 40.65], [6.39, 1.36, 38.45], [7.91, 12.05, 38.47], [7.91, 12.05, 36.31], [6.39, 1.36, 36.31], [6.39, 1.36, 34.15], [7.91, 12.05, 34.14], [7.92, 12.06, 32.0], [6.39, 1.36, 31.97], [6.39, 1.36, 29.9], [7.91, 12.04, 29.79], [7.91, 8.99, 40.55], [6.39, 10.52, 40.65], [6.39, 10.52, 38.45], [7.91, 8.99, 38.47], [7.91, 9.0, 36.31], [6.39, 10.52, 36.31], [6.39, 10.52, 34.15], [7.91, 8.99, 34.14], [7.91, 8.98, 32.0], [6.39, 10.52, 31.98], [6.4, 10.53, 29.93], [7.92, 9.01, 29.83], [7.91, 5.94, 40.55], [6.39, 7.47, 40.65], [6.39, 7.47, 38.45], [7.91, 5.94, 38.47], [7.91, 5.94, 36.31], [6.39, 7.47, 36.31], [6.39, 7.47, 34.14], [7.91, 5.94, 34.14], [7.9, 5.94, 31.99], [6.39, 7.46, 31.97], [6.39, 7.47, 29.83], [7.92, 5.93, 29.79], [7.91, 2.89, 40.55], [6.39, 4.41, 40.65], [6.39, 4.41, 38.45], [7.91, 2.89, 38.47], [7.91, 2.89, 36.31], [6.39, 4.41, 36.31], [6.39, 4.41, 34.14], [7.91, 2.89, 34.13], [7.91, 2.89, 31.98], [6.39, 4.41, 31.96], [6.39, 4.4, 29.82], [7.91, 2.89, 29.79], [1.83, 12.05, 40.55], [0.31, 1.36, 40.65], [0.31, 1.36, 38.45], [1.83, 12.05, 38.47], [1.83, 12.05, 36.31], [0.31, 1.36, 36.31], [0.31, 1.36, 34.14], [1.83, 12.05, 34.14], [1.83, 12.05, 31.98], [0.31, 1.36, 31.96], [0.32, 1.36, 29.83], [1.82, 12.06, 29.8], [1.83, 8.99, 40.55], [0.31, 10.52, 40.65], [0.31, 10.52, 38.45], [1.83, 8.99, 38.47], [1.83, 9.0, 36.31], [0.31, 10.52, 36.31], [0.31, 10.52, 34.15], [1.83, 8.99, 34.13], [1.83, 9.0, 32.0], [0.31, 10.52, 31.97], [0.29, 10.52, 29.91], [1.81, 8.98, 29.77], [1.83, 5.94, 40.55], [0.31, 7.47, 40.65], [0.31, 7.47, 38.45], [1.83, 5.94, 38.47], [1.83, 5.94, 36.31], [0.31, 7.47, 36.31], [0.31, 7.47, 34.15], [1.83, 5.94, 34.14], [1.83, 5.94, 32.01], [0.31, 7.46, 31.98], [0.31, 7.46, 29.92], [1.83, 5.94, 29.79], [1.83, 2.89, 40.55], [0.31, 4.41, 40.65], [0.31, 4.41, 38.45], [1.83, 2.89, 38.47], [1.83, 2.89, 36.31], [0.31, 4.41, 36.31], [0.3, 4.41, 34.15], [1.83, 2.88, 34.14], [1.82, 2.89, 31.99], [0.31, 4.41, 31.97], [0.31, 4.42, 29.89], [1.84, 2.9, 29.8], [4.87, 12.05, 40.55], [3.35, 1.36, 40.65], [3.35, 1.36, 38.45], [4.87, 12.05, 38.47], [4.87, 12.05, 36.31], [3.35, 1.36, 36.31], [3.35, 1.36, 34.15], [4.87, 12.05, 34.13], [4.86, 12.04, 32.0], [3.35, 1.35, 31.97], [3.35, 1.37, 29.9], [4.88, 12.05, 29.75], [4.87, 8.99, 40.55], [3.35, 10.52, 40.65], [3.35, 10.52, 38.45], [4.87, 8.99, 38.47], [4.87, 9.0, 36.31], [3.35, 10.52, 36.31], [3.35, 10.52, 34.14], [4.87, 8.99, 34.14], [4.87, 8.99, 31.99], [3.35, 10.52, 31.97], [3.34, 10.52, 29.83], [4.87, 9.0, 29.8], [4.87, 5.94, 40.55], [3.35, 7.47, 40.65], [3.35, 7.47, 38.45], [4.87, 5.94, 38.47], [4.87, 5.94, 36.31], [3.35, 7.47, 36.31], [3.35, 7.46, 34.15], [4.87, 5.94, 34.14], [4.88, 5.94, 31.98], [3.35, 7.47, 31.97], [3.36, 7.45, 29.9], [4.86, 5.95, 29.79], [4.87, 2.89, 40.55], [3.35, 4.41, 40.65], [3.35, 4.41, 38.45], [4.87, 2.89, 38.47], [4.87, 2.89, 36.31], [3.35, 4.41, 36.31], [3.35, 4.41, 34.15], [4.87, 2.89, 34.14], [4.88, 2.89, 31.99], [3.35, 4.41, 31.97], [3.35, 4.41, 29.89], [4.86, 2.87, 29.82]], "largest_force_eV_per_A": 0.059}, "notes_on_the_results": {"known_limit": "Against measurements of liquid metals on crystals with a gap, this method's works of separation did worse than predicting no change. They are those of ideal, clean faces, and can be many times the measured ones, above all on diamond, SiC and nitrides. ", "warnings": ["In₅Cl₉'s bare levels, and so the dipole, are those of its partly filled plane, and may be far from a real surface's. So may the line-up, where the crystals hardly bond.", "The joined cell has rearranged, moving an atom of In in In₅Cl₉ by 1.4 Å, and another search could end elsewhere."]}, "run_times": ["structure search with the learned potential PET-MAD and D3 (228 atoms): 490 s on 16 vCPUs (AMD EPYC).", "r²SCAN+rVV10 potentials and edges of a bulk crystal in our DFT code (28 atoms): 14 s on 16 vCPUs (AMD EPYC).", "HSE06 band edges of a bulk crystal in our DFT code (28 atoms): 26 s on 60 vCPUs (Intel Xeon).", "r²SCAN+rVV10 relaxation of a slab in our DFT code, 3 runs (84 to 228 atoms): 104 to 1,823 s each on 16 vCPUs (AMD EPYC).", "r²SCAN+rVV10 single point of a slab in our DFT code (228 atoms): 567 s on 60 vCPUs (Intel Xeon).", "r²SCAN+rVV10 single point of a slab in our DFT code, 2 runs (84 to 144 atoms): 90 to 189 s each on 16 vCPUs (AMD EPYC)."]}